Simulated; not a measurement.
{"series": "Ar in silicides, between the sites", "what_changes": "the host", "about": "These values are gathered from the members' own records, and the series may have further members that aren't given here. A pair of members is compared in the methods that have both. The methods disagree on it if two put it in opposite orders, each by more than any stated margin, and it's otherwise too close to tell if one is within that margin. Signs are counted likewise. A percentage is null where the mean size is within the margin. Agreement between methods doesn't show that they're right.", "quantities": [{"quantity": "the static solution energy from the guest's element, in eV", "methods_and_checks": ["The guest's element is taken as Ar gas. Calculated in VASP, in an ideal crystal, at r²SCAN's structures, which began from learned potentials' searches. The other methods are single points. We found no sound measurement for this sort of guest and host, so these values are unchecked."], "members": [{"member": "C49 TiSi₂", "note": "In the lowest interstitial at least one of the host's atoms has left its own site, which may take a high barrier. The values assume that such an atom stays near, though it may go off altogether and leave the guest with a vacancy. Its own record lists a doubt.", "r²SCAN": 10.79, "r²SCAN+rVV10": 10.72, "PBEsol": 10.58, "RPBE": 10.68}, {"member": "TiSi", "note": "Its own record lists a doubt.", "r²SCAN": 10.34, "r²SCAN+rVV10": 10.24, "PBEsol": 9.81, "RPBE": 10.21}, {"member": "TiSi₂", "note": "In its lowest form the guest has taken a host atom's site, and pushed that atom out. Its own record lists a doubt.", "r²SCAN": 8.43, "r²SCAN+rVV10": 8.36, "PBEsol": 8.56, "RPBE": 8.74}, {"member": "Ti₅Si₃", "r²SCAN": 4.86, "r²SCAN+rVV10": 4.66, "PBEsol": 4.45, "RPBE": 5.38}, {"member": "VSi₂", "note": "In the lowest interstitial at least one of the host's atoms has left its own site, which may take a high barrier. The values assume that such an atom stays near, though it may go off altogether and leave the guest with a vacancy. Its own record lists a doubt.", "r²SCAN": 12.79, "r²SCAN+rVV10": 12.68, "PBEsol": 12.07, "RPBE": 12.47}, {"member": "CoSi", "note": "In its lowest form the guest has taken a host atom's site, and pushed that atom out. Its own record lists a doubt.", "r²SCAN": 14.95, "r²SCAN+rVV10": 14.9, "PBEsol": 14.03, "RPBE": 14.03}, {"member": "CoSi₂", "note": "In its lowest form the guest has taken a host atom's site, and pushed that atom out.", "r²SCAN": 7.58, "r²SCAN+rVV10": 7.43, "PBEsol": 7.14, "RPBE": 7.56}, {"member": "NiSi₂", "r²SCAN": 10.38, "r²SCAN+rVV10": 10.27, "PBEsol": 9.24, "RPBE": 9.43}, {"member": "Ni₂Si", "note": "In its lowest form the guest has taken a host atom's site, and pushed that atom out. Its own record lists a doubt.", "r²SCAN": 11.15, "r²SCAN+rVV10": 11.17, "PBEsol": 10.84, "RPBE": 10.61}, {"member": "Ni₃Si", "note": "In its lowest form the guest has taken a host atom's site, and pushed that atom out. In the lowest interstitial at least one of the host's atoms has left its own site, which may take a high barrier. The values assume that such an atom stays near, though it may go off altogether and leave the guest with a vacancy. By the quicker settings, the guest in the undisturbed crystal lies about 0.8 eV higher, and would have a higher solution energy, a stronger binding to vacancies and perhaps a lower barrier, by up to that much. Its own record lists a doubt.", "r²SCAN": 11.83, "r²SCAN+rVV10": 11.86, "PBEsol": 11.59, "RPBE": 11.15}, {"member": "ZrSi₂", "r²SCAN": 8.16, "r²SCAN+rVV10": 8.08, "PBEsol": 8.12, "RPBE": 8.39}, {"member": "NbSi₂", "note": "In its lowest form the guest has taken a host atom's site, and pushed that atom out. In the lowest interstitial at least one of the host's atoms has left its own site, which may take a high barrier. The values assume that such an atom stays near, though it may go off altogether and leave the guest with a vacancy. Its own record lists a doubt.", "r²SCAN": 10.58, "r²SCAN+rVV10": 10.49, "PBEsol": 10.32, "RPBE": 10.75}, {"member": "Mo₃Si", "note": "Its own record lists a doubt.", "r²SCAN": 13.85, "r²SCAN+rVV10": 13.75, "PBEsol": 13.05, "RPBE": 13.55}, {"member": "CsCl-type RuSi", "note": "In its lowest form the guest has taken a host atom's site, and pushed that atom out. Its own record lists a doubt.", "r²SCAN": 13.48, "r²SCAN+rVV10": 13.51, "PBEsol": 13.18, "RPBE": 13.03}, {"member": "RhSi", "note": "Its own record lists a doubt.", "r²SCAN": 9.2, "r²SCAN+rVV10": 9.15, "PBEsol": 9.03, "RPBE": 9.23}, {"member": "Pd₂Si", "note": "Its own record lists a doubt.", "r²SCAN": 5.63, "r²SCAN+rVV10": 5.66, "PBEsol": 6.09, "RPBE": 5.74}, {"member": "TaSi₂", "r²SCAN": 11.71, "r²SCAN+rVV10": 11.58, "PBEsol": 11.22, "RPBE": 11.65}, {"member": "IrSi", "note": "Its own record lists a doubt.", "r²SCAN": 8.05, "r²SCAN+rVV10": 8.08, "PBEsol": 8.02, "RPBE": 8.05}], "agreement": {"margin": 0.03, "all methods": {"on_each_member's_sign": {"agree": 18, "disagree": 0}, "on_each_pair's_order": {"agree": 146, "disagree": 6, "too_close_to_tell": 1}}, "r²SCAN+rVV10 against r²SCAN": {"on_each_member's_sign": {"agree": 18, "disagree": 0}, "on_each_pair's_order": {"agree": 151, "disagree": 0}, "mean_difference": -0.065, "mean_absolute_difference_as_percent_of_the_mean_size": 0.8, "mean_absolute_difference_in_changes_between_members_as_percent_of_their_mean_size": 2.5}, "PBEsol against r²SCAN": {"on_each_member's_sign": {"agree": 18, "disagree": 0}, "on_each_pair's_order": {"agree": 151}, "mean_difference": -0.357, "mean_absolute_difference_as_percent_of_the_mean_size": 4.1, "mean_absolute_difference_in_changes_between_members_as_percent_of_their_mean_size": 13.7}, "RPBE against r²SCAN": {"on_each_member's_sign": {"agree": 18, "disagree": 0}, "on_each_pair's_order": {"agree": 148, "disagree": 5}, "mean_difference": -0.173, "mean_absolute_difference_as_percent_of_the_mean_size": 3.2, "mean_absolute_difference_in_changes_between_members_as_percent_of_their_mean_size": 14.8}}}, {"quantity": "the static migration barrier in the easiest direction, in eV", "methods_and_checks": ["Calculated in VASP, in an ideal crystal, at r²SCAN's structures, which began from learned potentials' searches. The other methods are single points. We found no sound measurement for this sort of guest and host, so these values are unchecked."], "members": [{"member": "C49 TiSi₂", "note": "In the lowest interstitial at least one of the host's atoms has left its own site, which may take a high barrier. The values assume that such an atom stays near, though it may go off altogether and leave the guest with a vacancy. With vacancies in equilibrium, r²SCAN has at most about 10^-29 of the guests as interstitials at 400 °C. Its own record lists a doubt.", "r²SCAN": 0.9, "r²SCAN+rVV10": 0.93, "PBEsol": 0.97, "RPBE": 0.81}, {"member": "TiSi", "note": "With vacancies in equilibrium, r²SCAN has at most about 10^-24 of the guests as interstitials at 400 °C. Its own record lists a doubt.", "r²SCAN": 1.37, "r²SCAN+rVV10": 1.37, "PBEsol": 1.29, "RPBE": 1.3}, {"member": "TiSi₂", "note": "In its lowest form the guest has taken a host atom's site, and pushed that atom out. With vacancies in equilibrium, r²SCAN has at most about 10^-16 of the guests as interstitials at 400 °C. Its own record lists a doubt.", "r²SCAN": 1.03, "r²SCAN+rVV10": 1.03, "PBEsol": 0.85, "RPBE": 0.88}, {"member": "Ti₅Si₃", "note": "Its own record lists a doubt.", "r²SCAN": 2.21, "r²SCAN+rVV10": 2.27, "PBEsol": 2.08, "RPBE": 1.88}, {"member": "VSi₂", "note": "In the lowest interstitial at least one of the host's atoms has left its own site, which may take a high barrier. The values assume that such an atom stays near, though it may go off altogether and leave the guest with a vacancy. With vacancies in equilibrium, r²SCAN has at most about 10^-32 of the guests as interstitials at 400 °C. Its own record lists a doubt.", "r²SCAN": 0.64, "r²SCAN+rVV10": 0.68, "PBEsol": 0.89, "RPBE": 0.75}, {"member": "CoSi", "note": "In its lowest form the guest has taken a host atom's site, and pushed that atom out. With vacancies in equilibrium, r²SCAN has at most about 10^-35 of the guests as interstitials at 400 °C. Its own record lists a doubt.", "r²SCAN": 0.69, "r²SCAN+rVV10": 0.68, "PBEsol": 0.65, "RPBE": 0.69}, {"member": "CoSi₂", "note": "In its lowest form the guest has taken a host atom's site, and pushed that atom out. Its own record lists a doubt.", "r²SCAN": 3.08, "r²SCAN+rVV10": 3.1, "PBEsol": 2.86, "RPBE": 2.65}, {"member": "NiSi₂", "note": "With vacancies in equilibrium, r²SCAN has at most about 10^-26 of the guests as interstitials at 400 °C.", "r²SCAN": 0.49, "r²SCAN+rVV10": 0.5, "PBEsol": 0.53, "RPBE": 0.48}, {"member": "Ni₂Si", "note": "In its lowest form the guest has taken a host atom's site, and pushed that atom out. With vacancies in equilibrium, r²SCAN has at most about 10^-21 of the guests as interstitials at 400 °C. Its own record lists a doubt.", "r²SCAN": 0.85, "r²SCAN+rVV10": 0.82, "PBEsol": 0.71, "RPBE": 0.74}, {"member": "Ni₃Si", "note": "In its lowest form the guest has taken a host atom's site, and pushed that atom out. In the lowest interstitial at least one of the host's atoms has left its own site, which may take a high barrier. The values assume that such an atom stays near, though it may go off altogether and leave the guest with a vacancy. By the quicker settings, the guest in the undisturbed crystal lies about 0.8 eV higher, and would have a higher solution energy, a stronger binding to vacancies and perhaps a lower barrier, by up to that much. With vacancies in equilibrium, r²SCAN has at most about 10^-22 of the guests as interstitials at 400 °C. Its own record lists a doubt.", "r²SCAN": 0.72, "r²SCAN+rVV10": 0.72, "PBEsol": 0.42, "RPBE": 0.69}, {"member": "ZrSi₂", "note": "With vacancies in equilibrium, r²SCAN has at most about 10^-21 of the guests as interstitials at 400 °C. Its own record lists a doubt.", "r²SCAN": 0.8, "r²SCAN+rVV10": 0.82, "PBEsol": 0.78, "RPBE": 0.7}, {"member": "NbSi₂", "note": "In its lowest form the guest has taken a host atom's site, and pushed that atom out. In the lowest interstitial at least one of the host's atoms has left its own site, which may take a high barrier. The values assume that such an atom stays near, though it may go off altogether and leave the guest with a vacancy. With vacancies in equilibrium, r²SCAN has at most about 10^-21 of the guests as interstitials at 400 °C. Its own record lists a doubt.", "r²SCAN": 0.79, "r²SCAN+rVV10": 0.8, "PBEsol": 0.82, "RPBE": 0.71}, {"member": "Mo₃Si", "note": "With vacancies in equilibrium, r²SCAN has at most about 10^-36 of the guests as interstitials at 400 °C. Its own record lists a doubt.", "r²SCAN": 0.36, "r²SCAN+rVV10": 0.36, "PBEsol": 0.42, "RPBE": 0.41}, {"member": "CsCl-type RuSi", "note": "In its lowest form the guest has taken a host atom's site, and pushed that atom out. With vacancies in equilibrium, r²SCAN has at most about 10^-44 of the guests as interstitials at 400 °C. Its own record lists a doubt.", "r²SCAN": 1.6, "r²SCAN+rVV10": 1.59, "PBEsol": 1.29, "RPBE": 1.5}, {"member": "RhSi", "note": "With vacancies in equilibrium, r²SCAN has at most about 10^-13 of the guests as interstitials at 400 °C. Its own record lists a doubt.", "r²SCAN": 1.51, "r²SCAN+rVV10": 1.56, "PBEsol": 1.58, "RPBE": 1.31}, {"member": "Pd₂Si", "note": "With vacancies in equilibrium, r²SCAN has at most about 10^-4 of the guests as interstitials at 400 °C. Its own record lists a doubt.", "r²SCAN": 2.3, "r²SCAN+rVV10": 2.43, "PBEsol": 2.5, "RPBE": 2.08}, {"member": "TaSi₂", "note": "With vacancies in equilibrium, r²SCAN has at most about 10^-26 of the guests as interstitials at 400 °C. Its own record lists a doubt.", "r²SCAN": 0.94, "r²SCAN+rVV10": 0.98, "PBEsol": 1.02, "RPBE": 0.85}, {"member": "IrSi", "note": "With vacancies in equilibrium, r²SCAN has at most about 10^-2 of the guests as interstitials at 400 °C. Its own record lists a doubt.", "r²SCAN": 2.39, "r²SCAN+rVV10": 2.31, "PBEsol": 1.97, "RPBE": 2.16}], "agreement": {"margin": 0.03, "all methods": {"on_each_member's_sign": {"agree": 18, "disagree": 0}, "on_each_pair's_order": {"agree": 129, "disagree": 15, "too_close_to_tell": 9}}, "r²SCAN+rVV10 against r²SCAN": {"on_each_member's_sign": {"agree": 18, "disagree": 0}, "on_each_pair's_order": {"agree": 146, "disagree": 1, "too_close_to_tell": 6}, "mean_difference": 0.0156, "mean_absolute_difference_as_percent_of_the_mean_size": 2.4, "mean_absolute_difference_in_changes_between_members_as_percent_of_their_mean_size": 5.4}, "PBEsol against r²SCAN": {"on_each_member's_sign": {"agree": 18, "disagree": 0}, "on_each_pair's_order": {"agree": 134, "disagree": 14, "too_close_to_tell": 5}, "mean_difference": -0.0578, "mean_absolute_difference_as_percent_of_the_mean_size": 11.6, "mean_absolute_difference_in_changes_between_members_as_percent_of_their_mean_size": 24.7}, "RPBE against r²SCAN": {"on_each_member's_sign": {"agree": 18, "disagree": 0}, "on_each_pair's_order": {"agree": 139, "disagree": 4}, "mean_difference": -0.116, "mean_absolute_difference_as_percent_of_the_mean_size": 10.6, "mean_absolute_difference_in_changes_between_members_as_percent_of_their_mean_size": 17.4}}}, {"quantity": "log₁₀ of a lone interstitial's diffusivity in m²/s, in the fastest direction at 400 °C, by transition-state theory with the guest's own vibrations", "methods_and_checks": ["Calculated in VASP, in an ideal crystal, at r²SCAN's structures, which began from learned potentials' searches. The other methods are single points. We found no sound measurement for this sort of guest and host, so these values are unchecked."], "members": [{"member": "C49 TiSi₂", "note": "In the lowest interstitial at least one of the host's atoms has left its own site, which may take a high barrier. The values assume that such an atom stays near, though it may go off altogether and leave the guest with a vacancy. With vacancies in equilibrium, r²SCAN has at most about 10^-29 of the guests as interstitials at 400 °C. Its own record lists a doubt.", "r²SCAN": -13.7, "r²SCAN+rVV10": -13.9, "PBEsol": -14.1, "RPBE": -13.1}, {"member": "TiSi", "note": "With vacancies in equilibrium, r²SCAN has at most about 10^-24 of the guests as interstitials at 400 °C. Its own record lists a doubt.", "r²SCAN": -16.6, "r²SCAN+rVV10": -16.6, "PBEsol": -16.0, "RPBE": -16.0}, {"member": "TiSi₂", "note": "In its lowest form the guest has taken a host atom's site, and pushed that atom out. With vacancies in equilibrium, r²SCAN has at most about 10^-16 of the guests as interstitials at 400 °C. Its own record lists a doubt.", "r²SCAN": -14.9, "r²SCAN+rVV10": -14.9, "PBEsol": -13.7, "RPBE": -13.9}, {"member": "Ti₅Si₃", "note": "Its own record lists a doubt.", "r²SCAN": -23.4, "r²SCAN+rVV10": -23.8, "PBEsol": -22.4, "RPBE": -20.9}, {"member": "VSi₂", "note": "In the lowest interstitial at least one of the host's atoms has left its own site, which may take a high barrier. The values assume that such an atom stays near, though it may go off altogether and leave the guest with a vacancy. With vacancies in equilibrium, r²SCAN has at most about 10^-32 of the guests as interstitials at 400 °C. Its own record lists a doubt.", "r²SCAN": -12.1, "r²SCAN+rVV10": -12.2, "PBEsol": -13.4, "RPBE": -12.7}, {"member": "CoSi", "note": "In its lowest form the guest has taken a host atom's site, and pushed that atom out. With vacancies in equilibrium, r²SCAN has at most about 10^-35 of the guests as interstitials at 400 °C. Its own record lists a doubt.", "r²SCAN": -12.3, "r²SCAN+rVV10": -12.2, "PBEsol": -11.7, "RPBE": -12.4}, {"member": "CoSi₂", "note": "In its lowest form the guest has taken a host atom's site, and pushed that atom out. Its own record lists a doubt.", "r²SCAN": -29.4, "r²SCAN+rVV10": -29.6, "PBEsol": -28.2, "RPBE": -26.6}, {"member": "NiSi₂", "note": "With vacancies in equilibrium, r²SCAN has at most about 10^-26 of the guests as interstitials at 400 °C.", "r²SCAN": -10.9, "r²SCAN+rVV10": -10.9, "PBEsol": -10.5, "RPBE": -10.7}, {"member": "Ni₂Si", "note": "In its lowest form the guest has taken a host atom's site, and pushed that atom out. With vacancies in equilibrium, r²SCAN has at most about 10^-21 of the guests as interstitials at 400 °C. Its own record lists a doubt.", "r²SCAN": -13.6, "r²SCAN+rVV10": -13.4, "PBEsol": -12.3, "RPBE": -12.8}, {"member": "Ni₃Si", "note": "In its lowest form the guest has taken a host atom's site, and pushed that atom out. In the lowest interstitial at least one of the host's atoms has left its own site, which may take a high barrier. The values assume that such an atom stays near, though it may go off altogether and leave the guest with a vacancy. By the quicker settings, the guest in the undisturbed crystal lies about 0.8 eV higher, and would have a higher solution energy, a stronger binding to vacancies and perhaps a lower barrier, by up to that much. With vacancies in equilibrium, r²SCAN has at most about 10^-22 of the guests as interstitials at 400 °C. Its own record lists a doubt.", "r²SCAN": -13.6, "r²SCAN+rVV10": -13.4, "PBEsol": -11.3, "RPBE": -13.4}, {"member": "ZrSi₂", "note": "With vacancies in equilibrium, r²SCAN has at most about 10^-21 of the guests as interstitials at 400 °C. Its own record lists a doubt.", "r²SCAN": -13.0, "r²SCAN+rVV10": -13.2, "PBEsol": -12.9, "RPBE": -12.3}, {"member": "NbSi₂", "note": "In its lowest form the guest has taken a host atom's site, and pushed that atom out. In the lowest interstitial at least one of the host's atoms has left its own site, which may take a high barrier. The values assume that such an atom stays near, though it may go off altogether and leave the guest with a vacancy. With vacancies in equilibrium, r²SCAN has at most about 10^-21 of the guests as interstitials at 400 °C. Its own record lists a doubt.", "r²SCAN": -13.6, "r²SCAN+rVV10": -13.6, "PBEsol": -13.3, "RPBE": -13.0}, {"member": "Mo₃Si", "note": "With vacancies in equilibrium, r²SCAN has at most about 10^-36 of the guests as interstitials at 400 °C. Its own record lists a doubt.", "r²SCAN": -9.3, "r²SCAN+rVV10": -9.3, "PBEsol": -9.8, "RPBE": -9.7}, {"member": "CsCl-type RuSi", "note": "In its lowest form the guest has taken a host atom's site, and pushed that atom out. With vacancies in equilibrium, r²SCAN has at most about 10^-44 of the guests as interstitials at 400 °C. Its own record lists a doubt.", "r²SCAN": -19.7, "r²SCAN+rVV10": -19.6, "PBEsol": -17.4, "RPBE": -19.0}, {"member": "RhSi", "note": "With vacancies in equilibrium, r²SCAN has at most about 10^-13 of the guests as interstitials at 400 °C. Its own record lists a doubt.", "r²SCAN": -18.0, "r²SCAN+rVV10": -18.4, "PBEsol": -18.5, "RPBE": -16.7}, {"member": "Pd₂Si", "note": "With vacancies in equilibrium, r²SCAN has at most about 10^-4 of the guests as interstitials at 400 °C. Its own record lists a doubt.", "r²SCAN": -23.5, "r²SCAN+rVV10": -24.5, "PBEsol": -25.0, "RPBE": -21.9}, {"member": "TaSi₂", "note": "With vacancies in equilibrium, r²SCAN has at most about 10^-26 of the guests as interstitials at 400 °C. Its own record lists a doubt.", "r²SCAN": -14.3, "r²SCAN+rVV10": -14.5, "PBEsol": -14.7, "RPBE": -13.6}, {"member": "IrSi", "note": "With vacancies in equilibrium, r²SCAN has at most about 10^-2 of the guests as interstitials at 400 °C. Its own record lists a doubt.", "r²SCAN": -25.1, "r²SCAN+rVV10": -24.5, "RPBE": -23.4}]}]}